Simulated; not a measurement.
{"formula": "Sc2Pt5Au", "space_group": "Pbam", "property": "plasma frequency and Fermi velocity", "method": {"name": "r²SCAN", "program": "The DFT code and BoltzTraP2 26.3.1", "known_error": "In our tests on 28 metals, its plasma frequencies missed the measured ones by 13% in the median and were mostly too high, most of all in the magnets Fe and FeSn, at 1.7 and 2.6 times the measured."}, "notes": ["BoltzTraP2 interpolated the bands from 924 irreducible k-points. The sums over the Fermi surface are at 300 K, without spin–orbit coupling. The plasma frequency is Drude's, unscreened. All electrons are taken to have one mean free path λ, which isn't calculated. Correlations that make electrons heavier are left out."], "structure": {"cell": {"a": 5.668, "b": 11.32, "c": 4.001}, "sites": [["Sc", "4g", 0.2402, 0.129, 0], ["Pt", "2b", 0, 0, 0.5], ["Pt", "4g", 0.2497, 0.3749, 0], ["Pt", "4h", 0.0047, 0.7506, 0.5], ["Au", "2d", 0, 0.5, 0.5]], "relaxed_in": "r²SCAN", "starting_structure": "a guess, made by putting other elements into another crystal's structure, and relaxing or resizing it with learned potentials"}, "values": {"plasma_frequency_eV": 3.32, "rms_fermi_velocity_1e5_m_per_s": 4.03, "resistivity_times_mean_free_path_1e-16_ohm_m2": 21.6, "lowest_plasma_frequency_eV": 2.95, "highest_plasma_frequency_eV": 3.76, "resistivity_times_mean_free_path_along_best_axis_1e-16_ohm_m2": 15.4, "resistivity_times_mean_free_path_along_worst_axis_1e-16_ohm_m2": 30.5}, "ground_state": {"method": "r²SCAN", "program": "dft", "energy_above_hull_meV_per_atom": 0, "magnetic_order": "none"}, "notes_on_the_results": {"notes": ["The plasma frequency is 3.76 eV along c, 3.18 along a and 2.95 along b, with a root mean square of 3.32. On their own k-mesh, these sums have 0.42 states per eV and atom at the Fermi level.", "The resistivity times λ is 15.4 × 10⁻¹⁶ Ω m² along c, 24.4 along a and 30.5 along b, with a harmonic mean of 21.6."]}, "run_times": {"this_property": ["r²SCAN single point with band energies, 8 runs (16 atoms, 180 k-points): from 13 s (bands at 64 k-points) to 66 s (bands at 462 k-points) on 16 vCPUs, summing to 5.2 min.", "BoltzTraP2, band interpolation and Boltzmann transport, 4 runs (16 atoms, 10 bands): from 5 s (64 irreducible k-points) to 14 s (924 irreducible k-points) on 4 vCPUs (AMD EPYC), summing to 35 s.", "Together these used 85 vCPU-minutes."]}}